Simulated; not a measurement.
{"formula": "Ba6Nb2O11", "space_group": "P1", "property": "surface energy and band edges", "of": {"face": "(1 0 -1)", "terminations": ["O, with Ba at 0.16 Å and O at 0.44 Å beneath it as cut", "O, with Ba at 0.37 Å beneath it as cut"]}, "method": {"name": "r²SCAN on a slab", "program": "dft"}, "notes": ["The cut parts a slightly buckled plane of atoms, and a face that ends in the whole plane can have very different values.", "The slab's two sides differ, so its energy and stress are their means, and any pair of numbers is in the order of the terminations.", "The slab is bare and stoichiometric. A learned potential (PET-OMat) chose its cut.", "The remaining notes are on the crystal's structure and ground state.", "In a wide-gap oxide of Ti, V, Nb, Ta, Mo or W, the gap in r²SCAN is typically 0 to 15% below the measured edge of absorption, by our tests."], "caution": "Some of these results are doubtful; see the notes after them.", "structure": {"cell": {"a": 6.188, "b": 6.196, "c": 20.402, "alpha": 91.09, "beta": 97.44, "gamma": 119.54}, "sites": [["Ba", "1a", 0, 0, 0], ["Ba", "1a", 0.0391, 0.4949, 0.6838], ["Ba", "1a", 0.1097, 0.0774, 0.1837], ["Ba", "1a", 0.1797, 0.0384, 0.3732], ["Ba", "1a", 0.2681, 0.6294, 0.8735], ["Ba", "1a", 0.3885, 0.1807, 0.7159], ["Ba", "1a", 0.4752, 0.7615, 0.2161], ["Ba", "1a", 0.5282, 0.7223, 0.4058], ["Ba", "1a", 0.6174, 0.2939, 0.9053], ["Ba", "1a", 0.659, 0.8078, 0.5894], ["Ba", "1a", 0.7249, 0.3666, 0.0888], ["Ba", "1a", 0.9385, 0.4379, 0.5006], ["Nb", "1a", 0.2952, 0.1173, 0.5447], ["Nb", "1a", 0.3641, 0.6821, 0.0447], ["Nb", "1a", 0.7561, 0.3992, 0.2947], ["Nb", "1a", 0.8281, 0.8347, 0.7946], ["O", "1a", 0.0058, 0.5313, 0.3712], ["O", "1a", 0.0275, 0.4567, 0.9885], ["O", "1a", 0.1259, 0.8378, 0.6024], ["O", "1a", 0.1973, 0.9927, 0.8256], ["O", "1a", 0.1991, 0.7991, 0.1048], ["O", "1a", 0.2346, 0.3456, 0.6014], ["O", "1a", 0.3136, 0.4092, 0.1038], ["O", "1a", 0.3648, 0.8955, 0.4895], ["O", "1a", 0.4165, 0.9578, 0.9868], ["O", "1a", 0.4411, 0.4004, 0.2946], ["O", "1a", 0.4591, 0.6219, 0.7634], ["O", "1a", 0.4641, 0.387, 0.4854], ["O", "1a", 0.5226, 0.5571, 0.985], ["O", "1a", 0.5734, 0.0609, 0.3259], ["O", "1a", 0.6245, 0.2343, 0.6042], ["O", "1a", 0.7032, 0.9018, 0.0988], ["O", "1a", 0.7678, 0.9583, 0.8715], ["O", "1a", 0.8066, 0.2653, 0.2181], ["O", "1a", 0.8288, 0.5202, 0.7948], ["O", "1a", 0.8851, 0.738, 0.2636], ["O", "1a", 0.8872, 0.01, 0.7181], ["O", "1a", 0.9589, -0.0014, 0.4858]], "relaxed_in": "r²SCAN", "starting_structure": "a guess, made by putting other elements into another crystal's structure, and relaxing or resizing it with learned potentials", "slab": {"atoms": 114, "thickness_A": 16.1, "surface_cell": {"a": 6.2, "b": 20.44, "gamma": 82.2}}}, "values": {"mean_surface_energy_J_per_m2": null, "ionisation_energy_eV": null, "electron_affinity_eV": null}, "ground_state": {"method": "r²SCAN", "program": "dft", "energy_above_hull_meV_per_atom": 0, "magnetic_order": "none"}, "notes_on_the_results": {"notes": ["Those differ slightly, which adds to the error of any difference between the runs, and can by itself fail a check.", "As cut, the slab has an electric field inside, from a polar cut or from charge that passes between its sides, and it wasn't relaxed. Another termination of this face needn't have one. Such a field tilts a slab's levels, and makes its energy depend on its thickness. So its figures are unreliable, and none is given as a value.", "The cut breaks 15.9 Ba–O (2.56 to 2.84 Å) and 2.4 Nb–O (2.00 to 2.01 Å) bonds per nm², besides 4.0 Ba–O (3.44 to 3.49 Å) contacts, for the two new faces together."], "on_the_method": {"known_error": "None applies, since it gives no value."}}, "run_times": {"this_property": ["The learned potential PET-OMat, first guess at the structure, which DFT may not use (38 atoms): 11 s on 4 vCPUs (AMD EPYC).", "The learned potential PET-OMat, screening and relaxations of candidate slabs, 7 runs: from 1.9 min (at most 128 atoms, 1 face) to 11 min (at most 128 atoms, 15 faces) on 16 vCPUs (AMD EPYC), summing to 35 min.", "r²SCAN single point, 26 runs: from 15 s (38 atoms, 16 k-points) to 8.8 min (114 atoms, 27 k-points, cell with vacuum) on 16 vCPUs (AMD EPYC), summing to 88 min.", "r²SCAN single point, 6 runs (cell with vacuum): from 11 min (190 atoms, 27 k-points) to 15 min (228 atoms, 18 k-points) on 32 vCPUs (AMD EPYC), summing to 75 min.", "r²SCAN single point, 4 runs (76 atoms, cell with vacuum): from 6.6 min (16 k-points) to 36 min (81 k-points) on 16 vCPUs (AMD EPYC), summing to 82 min.", "r²SCAN single point with band energies (38 atoms, 16 k-points, bands at 1 k-point): 15 s on 16 vCPUs (AMD EPYC).", "r²SCAN single point with band energies (38 atoms, 9 k-points, bands at 1 k-point): 29 s on 4 vCPUs (AMD EPYC).", "HSE06 single point with band energies (38 atoms, 9 k-points, bands at 5 k-points): 70 s on 16 vCPUs (AMD EPYC).", "Together these used 95 vCPU-hours.", "These runs were for 12 cuts of its faces together."]}}